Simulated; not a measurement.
{"material": "amorphous Si₇₁Sc₁₆Mg₁₃ oxide", "family": "silicate, aluminate and oxynitride glasses", "design": {"Al": 0, "Mg": 13, "Sr": 0, "La": 0, "Y": 0, "Sc": 16, "Ta": 0, "Ti": 0, "nitrogen": 0}, "nominal_atomic_percent": {"Si": 25.45, "Sc": 5.74, "Mg": 4.66, "O": 64.16}, "method": "One small cell of this glass, which a learned potential quenched from the melt. r²SCAN in the DFT code relaxed the atoms without spin, in a cell whose volume the potential had set, and HSE06 was run on the result. A gap lies between a cell's highest filled and lowest empty levels at Γ, so tail and defect states count. The formation energy is from the elements' crystals and O₂ and N₂ molecules, with no correction. The quench is many orders of magnitude faster than any real melt's, and the glass has no hydrogen or pores, so a deposited film may be denser or lighter. This composition may crystallise or unmix when it is really melted.", "check_against_measurements": "None of these values has been checked against measurements.", "atoms_in_the_cell": {"Mg": 4, "O": 50, "Sc": 4, "Si": 20}, "shows_crystalline_order": false, "formation_energy_ev_per_atom": -3.016, "r2scan_gap_ev": 4.611, "hse06_gap_ev": 5.914, "relaxation": {"converged": true, "steps": 7, "energy_change_ev": -0.097, "largest_force_left_ev_per_angstrom": 0.018}, "structure_from_the_learned_potential": {"cubic_cell_side_angstrom": 10.331, "positions_angstrom": {"Mg": [[1.968, 0.356, 4.989], [7.553, 3.088, 7.316], [1.378, 9.058, 9.675], [8.473, 8.419, 9.175]], "O": [[8.534, 0.943, 4.036], [4.547, 4.78, 2.247], [3.054, 8.239, 8.759], [4.614, 7.158, 1.207], [0.976, 8.559, 7.617], [8.828, 1.938, 6.546], [3.067, 7.061, 6.345], [7.557, 4.696, 6.215], [8.664, 8.362, 7.271], [5.429, 6.253, 5.439], [0.491, 1.863, 4.693], [2.286, 3.25, 3.588], [6.217, 2.84, 1.815], [6.756, 5.641, 0.722], [0.107, 7.376, 5.533], [9.352, 6.429, 2.484], [9.907, 9.727, 9.942], [3.407, 4.617, 5.519], [5.802, 1.086, 10.221], [4.866, 2.923, 4.085], [10.33, 3.095, 2.296], [5.61, 6.133, 8.704], [6.74, 4.67, 3.69], [2.22, 0.169, 0.667], [0.075, 4.458, 4.582], [8.105, 0.15, 1.463], [7.97, 6.659, 4.748], [9.182, 2.076, 0.072], [5.559, 3.678, 9.727], [2.431, 9.836, 3.336], [5.392, 9.705, 8.205], [3.154, 1.907, 5.718], [0.168, 0.238, 2.35], [6.038, 1.76, 7.64], [1.238, 8.341, 1.272], [3.798, 2.319, 0.868], [9.465, 6.792, 9.739], [3.489, 6.641, 3.697], [6.854, 7.482, 2.621], [7.82, 0.21, 9.082], [7.866, 4.58, 8.969], [2.998, 9.689, 6.43], [8.855, 8.828, 3.475], [3.062, 1.297, 8.817], [10.259, 10.069, 5.781], [2.247, 5.814, 1.45], [10.07, 4.547, 0.136], [1.386, 2.589, 0.051], [10.107, 5.053, 7.76], [6.701, 8.178, 10.33]], "Sc": [[0.421, 6.488, 1.159], [9.6, 5.612, 5.899], [4.068, 0.904, 7.219], [4.99, 7.944, 9.176]], "Si": [[8.336, 7.331, 3.294], [1.562, 9.751, 2.028], [2.645, 1.611, 10.325], [8.971, 10.282, 2.823], [3.415, 3.179, 4.758], [5.351, 2.497, 0.494], [2.558, 8.333, 7.195], [6.818, 5.523, 5.07], [0.669, 3.234, 3.773], [8.832, 0.496, 0.03], [5.613, 3.804, 2.955], [6.3, 0.605, 8.759], [3.813, 6.164, 5.222], [9.376, 5.283, 9.147], [6.291, 7.134, 1.175], [0.003, 3.032, 0.698], [3.643, 6.114, 2.142], [9.476, 1.156, 5.371], [6.393, 5.048, 9.573], [10.034, 8.57, 6.51]]}}, "structure_relaxed_by_dft": {"cubic_cell_side_angstrom": 10.331, "positions_angstrom": {"Mg": [[1.966, 0.355, 4.984], [7.549, 3.095, 7.242], [1.385, 9.052, 9.676], [8.491, 8.413, 9.165]], "O": [[8.526, 0.923, 4.018], [4.549, 4.785, 2.275], [3.072, 8.269, 8.764], [4.601, 7.148, 1.216], [0.977, 8.554, 7.612], [8.812, 1.914, 6.516], [3.094, 7.101, 6.356], [7.579, 4.728, 6.213], [8.679, 8.347, 7.271], [5.42, 6.228, 5.443], [0.49, 1.837, 4.664], [2.284, 3.233, 3.582], [6.209, 2.829, 1.858], [6.762, 5.66, 0.73], [0.131, 7.377, 5.516], [9.343, 6.418, 2.495], [9.912, 9.72, 9.918], [3.349, 4.648, 5.506], [5.827, 1.113, 10.22], [4.868, 2.964, 4.137], [10.326, 3.112, 2.292], [5.629, 6.124, 8.695], [6.763, 4.676, 3.701], [2.239, 0.125, 0.67], [0.082, 4.433, 4.587], [8.094, 0.123, 1.434], [7.974, 6.685, 4.756], [9.192, 2.063, 0.072], [5.536, 3.692, 9.771], [2.398, 9.818, 3.342], [5.405, 9.728, 8.206], [3.141, 1.941, 5.735], [0.149, 0.236, 2.293], [6.041, 1.78, 7.646], [1.204, 8.32, 1.273], [3.803, 2.29, 0.911], [9.45, 6.775, 9.766], [3.485, 6.666, 3.708], [6.851, 7.49, 2.616], [7.833, 0.205, 9.064], [7.852, 4.571, 8.964], [3.0, 9.722, 6.448], [8.882, 8.821, 3.444], [3.094, 1.282, 8.843], [10.26, 10.055, 5.76], [2.245, 5.799, 1.477], [10.088, 4.524, 0.105], [1.399, 2.551, 0.077], [10.079, 5.089, 7.741], [6.659, 8.166, 10.309]], "Sc": [[0.408, 6.469, 1.185], [9.624, 5.624, 5.881], [4.067, 0.945, 7.224], [5.013, 7.932, 9.12]], "Si": [[8.329, 7.331, 3.291], [1.543, 9.73, 2.033], [2.662, 1.574, 0.025], [8.963, 10.284, 2.795], [3.393, 3.203, 4.763], [5.351, 2.501, 0.529], [2.562, 8.365, 7.208], [6.829, 5.544, 5.069], [0.669, 3.221, 3.77], [8.839, 0.485, 0.018], [5.617, 3.816, 2.984], [6.311, 0.626, 8.758], [3.805, 6.183, 5.226], [9.369, 5.278, 9.137], [6.269, 7.142, 1.18], [0.012, 3.022, 0.69], [3.632, 6.117, 2.166], [9.472, 1.136, 5.344], [6.397, 5.046, 9.599], [10.035, 8.565, 6.498]]}}, "run_times": ["a learned potential's quench at 7 K/ps in LAMMPS, 4 melts to a run, 4 runs (399 to 402 atoms): 3,317 to 3,992 s each on 4 vCPUs (AMD EPYC, Intel Xeon).", "a learned potential's quench of 6 small cells in LAMMPS (78 atoms): 178 s on 4 vCPUs (AMD EPYC).", "r²SCAN relaxation, 6 runs (78 to 81 atoms): 31 to 100 s each on 16 vCPUs (Intel Xeon).", "r²SCAN single point, 6 runs (78 to 81 atoms): 7 to 12 s each on 16 vCPUs (Intel Xeon).", "HSE06 single point, 6 runs (78 to 81 atoms): 16 to 39 s each on 16 vCPUs (Intel Xeon)."]}